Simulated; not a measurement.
{"subject": "Diffusion of N along the coincidence interface of Rh(111) with Ti-terminated TiN(111)", "series": ["Solutes and the host's own atoms diffusing along the coincidence interface of Rh(111) with Ti-terminated TiN(111), in which the moving element changes", "Diffusion of N along interfaces of Rh (fcc), in which the liner or cap changes"], "method": "Plane-wave PAW r²SCAN, at a cutoff of 510 eV, with no spin–orbit coupling, zero-point energy, tunnelling or entropy. The periodic cell has 187 sites and one defect, 10.7 Å from its images. Its size is fixed, as are the atoms at its second interface, 13.2 Å away through the Rh and 9.4 Å on the other side. The perfect crystal's cell has 108 sites, and meshes that are about as dense. A learned potential proposed the defect's forms and the hops between them, some of several atoms at once, from 4.5 Å into the Rh, where heights are negative, to 1.0 Å beyond the interface. The guest wasn't tried on the sites of the TiN or inside that, where it may lie lower. An optimiser of ours then relaxed on r²SCAN's forces the forms that might be lowest, and the forms and saddles of the lowest routes, aiming at 0.03 eV/Å, on 4 k-points and with a Gaussian smearing of 0.25 eV. Those runs had no spin. Hops in which atoms pass from site to site in a ring round the cell were left out. Each relaxed hop was traced from end to end, in steps that move no atom by more than about 1 Å, so a short one may have no points but its ends and its top. No frequencies were calculated. Each energy is a single point on 25 k-points, with a search for lower electronic states, extrapolated from a smearing of 0.15 eV. There the program solves a few k-points and interpolates to the rest, and the search's trials take a coarser mesh. The other methods are such single points on r²SCAN's deciding structures, on 25 k-points, scaled to their own volume of Rh: PBEsol (480 eV, lengths × 0.9943) and RPBE (480 eV, lengths × 1.0142). Lengths, charges and moments are r²SCAN's. A route is a chain of hops that carries N on without end, at least partly along the named direction, and its migration barrier is its highest point over that defect's lowest form. Each activation energy counts from the lowest state in its own cell, so where the interface binds the mover it can have a higher one than the crystal and still carry more. An activation energy adds the cost of forming that defect from the lowest state of N in the same cell, with the host's atoms taken from or given to the perfect crystal. N was made to travel only as an interstitial.", "known_errors": "In random cases without a gap, a second search, twice as hard and on another potential, changed the easiest direction's value by 0.03 eV on average (2% of the mean value), and by over 0.1 eV in 4 of 32, and the other direction's by 0.02 eV on average (1% of the mean value), and by over 0.1 eV in 3 of 32. In tests, mostly of metals' grain boundaries, a new search in a cell of about twice the area changed the easiest direction's value by 0.15 eV on average (8% of the mean value), and by over 0.1 eV in 7 of 12, and the other direction's by 0.13 eV on average (6% of the mean value), and by over 0.1 eV in 3 of 11. One ordered boundary or interface at 0 K isn't a real one, which is more disordered and has many routes.", "lab_check": "This sort missed its lab check, of activation energies along wires' interfaces. Differences between liners or caps were off by 0.39 eV, or 128% of their measured size. Real liners and caps are often amorphous, and ours are crystals.", "clean_interface": {"method": "r²SCAN", "surface_cells_of_wire_and_partner": [16, 13], "angle_between_their_shortest_lattice_vectors_deg": 13.9, "wire_strain_percent": 0, "partner_principal_strains_percent": [-0.4, -0.4], "wire_thickness_A": 13.2, "partner_thickness_A": 9.4, "wire_atoms_in_a_full_layer": 16, "wire_atoms_added_at_the_interface": 0, "wires_outer_layers": [{"atoms": 16, "spacing_from_the_partners_first_layer_A": 2.15}], "pairs_across_the_interface": {"Rh-N": {"shortest_A": 3.32}, "Rh-Ti": {"shortest_A": 2.34, "within_3.62_A": {"pairs_per_nm2": 54.0, "mean_A": 2.91}}}, "work_of_separation_J_m2": 5.56, "work_of_parting_one_layer_within_the_wire_J_m2": 3.4, "found_by": "learned potentials' searches over translations and the number of the wire's atoms, with the lowest forms relaxed in r²SCAN. The orientation and termination were chosen, and the interface was kept sharp."}, "in_the_perfect_crystal": [{"defect": "N on a site", "searched": {"PET-MAD": {"starts": 5, "forms": 2}, "r²SCAN": {"forms": 2}}, "forms": [{"form": "A", "N": {"neighbours_A": {"Rh": [1.96, 1.97, 1.97, 1.97, 1.97]}, "next_atom_beyond_those_A": 3.33, "Voronoi_volume_A3": 10.8, "from_the_nearest_Rh_site_A": 1.89, "Bader_charge_e": -0.85}, "over_the_lowest_form_eV": {"r²SCAN": 0.0}}], "lowest_form_over_the_lowest_state_of_N_here_eV": {"r²SCAN": 0.94, "PBEsol": 1.16, "RPBE": 0.86}}, {"defect": "N as an interstitial", "searched": {"PET-MAD": {"starts": 23, "forms": 2, "paths": 8}, "r²SCAN": {"forms": 2, "paths": 1}}, "forms": [{"form": "A", "N": {"neighbours_A": {"Rh": [2.0, 2.0, 2.0, 2.0, 2.0, 2.0]}, "next_atom_beyond_those_A": 3.35, "Voronoi_volume_A3": 8.0, "Bader_charge_e": -0.91}, "over_the_lowest_form_eV": {"r²SCAN": 0.0}}, {"form": "B", "N": {"neighbours_A": {"Rh": [1.86, 1.86, 1.86, 1.86]}, "next_atom_beyond_those_A": 3.18, "Voronoi_volume_A3": 9.7, "Bader_charge_e": -0.79}, "over_the_lowest_form_eV": {"r²SCAN": 0.11}}], "lowest_form_over_the_lowest_state_of_N_here_eV": {"r²SCAN": 0.0, "PBEsol": 0.0, "RPBE": 0.0}, "main_hops": [{"hop": 1, "between_forms": ["A", "B"], "atoms_that_move_A": [["N", 1.64]], "N_at_the_top": {"neighbours_A": {"Rh": [1.82, 1.82, 1.82]}, "next_atom_beyond_those_A": 2.45, "Voronoi_volume_A3": 9.1, "Bader_charge_e": -0.81}, "top_over_its_two_ends_eV": {"r²SCAN": [1.24, 1.13]}, "top_over_the_lowest_form_eV": {"r²SCAN": 1.24}}], "lowest_route_in_any_direction": {"hops_in_a_repeat": 2, "repeat_A": 2.69, "highest_hop": 1, "migration_barrier_eV": {"r²SCAN": 1.24, "PBEsol": 1.4, "RPBE": 1.13}}}], "at_the_interface": [{"defect": "N on a site", "searched": {"PET-MAD": {"starts": 28, "forms": 12}, "r²SCAN": {"forms": 1}}, "forms": [{"form": "A", "N": {"height_A": -0.08, "neighbours_A": {"Ti": [1.94, 2.03, 2.07], "Rh": [2.0, 2.09]}, "next_atom_beyond_those_A": 2.85, "Voronoi_volume_A3": 11.5, "from_the_nearest_Rh_site_A": 1.56, "Bader_charge_e": -1.36}, "over_the_lowest_form_eV": {"r²SCAN": 0.0}}], "lowest_form_over_the_lowest_state_of_N_here_eV": {"r²SCAN": 1.12, "PBEsol": 1.39, "RPBE": 1.12}}, {"defect": "N as an interstitial", "searched": {"PET-MAD": {"starts": 166, "forms": 47, "paths": 183}, "r²SCAN": {"forms": 9, "paths": 10, "further_tops_looked_at": 1}}, "forms": [{"form": "A", "N": {"height_A": -0.07, "neighbours_A": {"Rh": [2.0, 2.0, 2.0], "Ti": [2.11, 2.11, 2.11]}, "next_atom_beyond_those_A": 2.89, "Voronoi_volume_A3": 9.2, "Bader_charge_e": -1.28}, "over_the_lowest_form_eV": {"r²SCAN": 0.0}}, {"form": "B", "N": {"height_A": -0.04, "neighbours_A": {"Rh": [1.95, 2.0, 2.04], "Ti": [1.99, 2.1, 2.11]}, "next_atom_beyond_those_A": 2.83, "Voronoi_volume_A3": 8.4, "Bader_charge_e": -1.32}, "over_the_lowest_form_eV": {"r²SCAN": 0.11}}, {"form": "C", "N": {"height_A": 0.12, "neighbours_A": {"Rh": [1.94, 2.0], "Ti": [1.95, 2.0, 2.0]}, "next_atom_beyond_those_A": 2.66, "Voronoi_volume_A3": 8.8, "Bader_charge_e": -1.34}, "over_the_lowest_form_eV": {"r²SCAN": 0.55}}, {"form": "D", "N": {"height_A": -0.05, "neighbours_A": {"Ti": [1.99, 2.08, 2.13], "Rh": [1.99, 2.03, 2.09], "N": [2.47]}, "next_atom_beyond_those_A": 3.16, "Voronoi_volume_A3": 9.0, "Bader_charge_e": -1.31}, "over_the_lowest_form_eV": {"r²SCAN": 0.56}}, {"form": "E", "N": {"height_A": -0.07, "neighbours_A": {"Rh": [1.93, 2.01, 2.08], "Ti": [1.99, 2.13, 2.24]}, "next_atom_beyond_those_A": 2.8, "Voronoi_volume_A3": 9.2, "Bader_charge_e": -1.28}, "over_the_lowest_form_eV": {"r²SCAN": 0.66}}, {"form": "F", "N": {"height_A": -0.1, "neighbours_A": {"Rh": [1.93, 1.95, 1.99], "Ti": [2.03, 2.03, 2.27], "N": [2.51]}, "next_atom_beyond_those_A": 3.19, "Voronoi_volume_A3": 8.3, "Bader_charge_e": -1.26}, "over_the_lowest_form_eV": {"r²SCAN": 0.95}}, {"form": "G", "N": {"height_A": -0.07, "neighbours_A": {"Rh": [1.88, 2.04, 2.07], "Ti": [1.89, 2.11, 2.32]}, "next_atom_beyond_those_A": 2.78, "Voronoi_volume_A3": 8.7, "Bader_charge_e": -1.3}, "over_the_lowest_form_eV": {"r²SCAN": 1.12}}, {"form": "H", "N": {"height_A": -0.12, "neighbours_A": {"Rh": [1.87, 1.99, 2.01], "Ti": [1.9]}, "next_atom_beyond_those_A": 2.25, "Voronoi_volume_A3": 8.6, "Bader_charge_e": -1.24}, "over_the_lowest_form_eV": {"r²SCAN": 1.26}}], "lowest_form_over_the_lowest_state_of_N_here_eV": {"r²SCAN": 0.0, "PBEsol": 0.0, "RPBE": 0.0}, "main_hops": [{"hop": 1, "between_forms": ["D", "E"], "atoms_that_move_A": [["N", 1.67]], "N_at_the_top": {"height_A": -0.07, "neighbours_A": {"Rh": [1.88, 1.99], "Ti": [1.9, 2.01]}, "next_atom_beyond_those_A": 2.4, "Voronoi_volume_A3": 9.2, "Bader_charge_e": -1.28}, "top_over_its_two_ends_eV": {"r²SCAN": [0.91, 0.81]}, "top_over_the_lowest_form_eV": {"r²SCAN": 1.47}}, {"hop": 2, "between_forms": ["F", "G"], "atoms_that_move_A": [["N", 1.44]], "N_at_the_top": {"height_A": 0.03, "neighbours_A": {"Rh": [1.88, 2.07], "Ti": [1.93, 1.96]}, "next_atom_beyond_those_A": 2.34, "Voronoi_volume_A3": 8.9, "Bader_charge_e": -1.3}, "top_over_its_two_ends_eV": {"r²SCAN": [0.59, 0.41]}, "top_over_the_lowest_form_eV": {"r²SCAN": 1.54}}, {"hop": 3, "between_forms": ["H", "G"], "atoms_that_move_A": [["N", 1.45]], "N_at_the_top": {"height_A": 0.05, "neighbours_A": {"Ti": [1.87, 1.89], "Rh": [1.9, 1.94]}, "next_atom_beyond_those_A": 2.48, "Voronoi_volume_A3": 9.0, "Bader_charge_e": -1.26}, "top_over_its_two_ends_eV": {"r²SCAN": [0.43, 0.57]}, "top_over_the_lowest_form_eV": {"r²SCAN": 1.7}}, {"hop": 4, "between_forms": ["B", "C"], "atoms_that_move_A": [["N", 3.13]], "N_at_the_top": {"height_A": -0.07, "neighbours_A": {"Rh": [1.85, 2.02], "Ti": [1.85, 2.19]}, "next_atom_beyond_those_A": 2.35, "Voronoi_volume_A3": 9.1, "Bader_charge_e": -1.26}, "top_over_its_two_ends_eV": {"r²SCAN": [1.99, 1.55]}, "top_over_the_lowest_form_eV": {"r²SCAN": 2.1}}], "lowest_route_along_[-101]": {"hops_in_a_repeat": 9, "repeat_A": {"[-101]": 10.75, "[1-21]": 0.0}, "highest_hop": 4, "migration_barrier_eV": {"r²SCAN": 2.1, "PBEsol": 2.11, "RPBE": 1.87}}, "lowest_route_along_[1-21]": {"hops_in_a_repeat": 9, "repeat_A": {"[-101]": 5.38, "[1-21]": 9.31}, "highest_hop": 4, "migration_barrier_eV": {"r²SCAN": 2.1, "PBEsol": 2.11, "RPBE": 1.87}}}], "result": {"in the perfect crystal": {"carried_in_r²SCAN_by": "N as an interstitial", "activation_energy_eV": {"r²SCAN": 1.24, "PBEsol": 1.4, "RPBE": 1.13}}, "along [-101]": {"carried_in_r²SCAN_by": "N as an interstitial", "activation_energy_eV": {"r²SCAN": 2.1, "PBEsol": 2.11, "RPBE": 1.87}}, "along [1-21]": {"carried_in_r²SCAN_by": "N as an interstitial", "activation_energy_eV": {"r²SCAN": 2.1, "PBEsol": 2.11, "RPBE": 1.87}}, "segregation_energy_eV_negative_if_bound": {"r²SCAN": -2.04, "PBEsol": -2.04, "RPBE": -1.87}, "easiest_top_over_the_lowest_state_in_the_perfect_crystal_eV": {"r²SCAN": 0.06, "PBEsol": 0.07, "RPBE": 0.0}, "easiest_direction_less_the_perfect_crystal_eV": {"r²SCAN": 0.86, "PBEsol": 0.71, "RPBE": 0.73}, "agreement": "The methods agree on the sign. In r²SCAN, PBEsol and RPBE the activation energy is higher along the interface. They span 0.15 eV, or 17% of the largest.", "with_the_segregation_energy_counted": {"about": "That difference plus the segregation energy is the change in the activation energy of the flux of N, while it's dilute and in equilibrium with the perfect crystal. A strongly bound one soon fills its sites, and then gains less.", "easiest_direction_less_the_perfect_crystal_eV": {"r²SCAN": -1.17, "PBEsol": -1.32, "RPBE": -1.13}, "agreement": "The methods agree on the sign. In r²SCAN, PBEsol and RPBE that flux has a lower activation energy along the interface. They span 0.19 eV, or 14% of the largest."}, "log10_rates": {"about": "The common logarithm of (kT/h) exp(−E/kT), per second, with that activation energy as E. The prefactor is assumed, and entropies and correlation are left out, so it may be off by a few powers of ten.", "at_100_C": {"easiest direction": {"r²SCAN": -15.5, "PBEsol": -15.6, "RPBE": -12.4, "spread": 3.2}, "perfect crystal": {"r²SCAN": -3.9, "PBEsol": -6.0, "RPBE": -2.4, "spread": 3.6}}, "at_400_C": {"easiest direction": {"r²SCAN": -2.6, "PBEsol": -2.7, "RPBE": -0.9, "spread": 1.8}, "perfect crystal": {"r²SCAN": 3.9, "PBEsol": 2.7, "RPBE": 4.7, "spread": 2.0}}}}, "structures": {"of": "N as an interstitial, at the interface, relaxed in r²SCAN", "cell_A": [[10.7495, 0.0, 0.0], [-5.3747, 9.3093, 0.0], [5.3747, -3.1031, 22.6404]], "interface_at_z_A": 11.32, "symbols": "Rh Rh Rh Rh Rh Rh Rh Rh Rh Rh Rh Rh Rh Rh Rh Rh N N N N N N N N N N N N N Ti Ti Ti Ti Ti Ti Ti Ti Ti Ti Ti Ti Ti Rh Rh Rh Rh Rh Rh Rh Rh Rh Rh Rh Rh Rh Rh Rh Rh Rh Rh Rh Rh Rh Rh Rh Rh Rh Rh Rh Rh Rh Rh Rh Rh Rh Rh Rh Rh Rh Rh Rh Rh Rh Rh Rh Rh Rh Rh Rh Rh Rh Rh Rh Rh Rh Rh Rh Rh Rh Rh Rh Rh Rh Rh Rh Rh Rh Rh Rh Rh Rh Rh Rh Rh Rh Rh Rh Rh Rh Rh Rh Rh Ti Ti Ti Ti Ti Ti Ti Ti Ti Ti Ti Ti Ti N N N N N N N N N N N N N Ti Ti Ti Ti Ti Ti Ti Ti Ti Ti Ti Ti Ti N N N N N N N N N N N N N Ti Ti Ti Ti Ti Ti Ti Ti Ti Ti Ti Ti Ti N", "lowest_form_A": [[-0.01, 6.21, 21.76], [3.95, -0.75, 21.79], [2.63, 1.65, 21.8], [1.39, 3.95, 21.79], [2.73, 6.26, 21.79], [6.63, -0.76, 21.79], [5.28, 1.58, 21.92], [4.09, 3.95, 21.92], [5.47, 6.21, 21.8], [9.43, -0.79, 21.76], [8.0, 1.46, 21.8], [6.73, 3.8, 21.92], [8.09, 6.13, 21.79], [12.08, -0.73, 21.76], [10.71, 1.54, 21.76], [9.42, 3.81, 21.79], [9.93, 3.37, 18.46], [12.0, 1.18, 18.49], [2.04, 4.05, 18.47], [14.06, -0.97, 18.46], [4.16, 1.89, 18.52], [4.92, 4.77, 18.52], [-0.01, 6.21, 18.44], [6.21, -0.24, 18.47], [7.03, 2.67, 18.52], [7.85, 5.52, 18.47], [8.24, -2.38, 18.46], [9.1, 0.5, 18.49], [11.13, -1.67, 18.49], [8.7, 2.19, 19.66], [10.74, 0.0, 19.64], [11.54, 2.84, 19.67], [12.8, -2.11, 19.67], [2.91, 0.68, 19.66], [3.64, 3.53, 19.66], [9.51, 5.06, 19.66], [4.99, -1.45, 19.66], [5.87, 1.4, 19.66], [6.59, 4.39, 19.66], [1.61, 5.72, 19.66], [7.88, -0.72, 19.67], [4.5, 6.45, 19.66], [-4.04, 8.57, 1.41], [-0.03, 1.55, 1.41], [-1.39, 3.88, 1.44], [-2.7, 6.26, 1.43], [-1.33, 8.58, 1.44], [2.66, 1.56, 1.4], [1.3, 3.86, 1.43], [-0.01, 6.21, 1.47], [1.38, 8.52, 1.43], [5.39, 1.56, 1.4], [4.01, 3.87, 1.4], [2.71, 6.18, 1.44], [4.05, 8.52, 1.41], [8.06, 1.54, 1.4], [6.7, 3.9, 1.4], [5.38, 6.23, 1.4], [-2.7, 7.78, 3.6], [1.33, 0.79, 3.59], [-0.02, 3.1, 3.6], [-1.36, 5.44, 3.61], [0.0, 7.77, 3.61], [4.03, 0.8, 3.6], [2.68, 3.11, 3.6], [1.34, 5.42, 3.61], [2.7, 7.76, 3.6], [6.71, 0.78, 3.6], [5.37, 3.11, 3.6], [4.04, 5.43, 3.6], [5.37, 7.77, 3.59], [9.4, 0.78, 3.59], [8.04, 3.1, 3.61], [6.71, 5.44, 3.6], [-1.36, 7.0, 5.76], [2.68, 0.01, 5.79], [1.33, 2.31, 5.78], [-0.02, 4.64, 5.76], [1.36, 6.99, 5.76], [5.38, 0.02, 5.78], [4.03, 2.33, 5.8], [2.68, 4.64, 5.78], [4.03, 6.99, 5.79], [8.07, 0.02, 5.78], [6.71, 2.34, 5.8], [5.36, 4.66, 5.79], [6.69, 7.0, 5.78], [10.74, 0.01, 5.79], [9.39, 2.33, 5.79], [8.03, 4.67, 5.78], [-0.01, 6.22, 7.84], [4.05, -0.74, 7.95], [2.69, 1.56, 8.0], [1.32, 3.84, 7.95], [2.69, 6.18, 7.94], [6.75, -0.76, 7.95], [5.39, 1.58, 7.99], [4.02, 3.86, 7.98], [5.35, 6.2, 8.0], [9.41, -0.78, 7.99], [8.05, 1.58, 8.0], [6.69, 3.9, 7.98], [8.02, 6.24, 7.95], [12.09, -0.75, 7.99], [10.72, 1.56, 7.99], [9.36, 3.9, 7.94], [1.33, 5.37, 10.03], [0.05, 7.8, 10.03], [4.1, 0.78, 10.26], [2.63, 3.06, 10.27], [3.98, 5.38, 10.26], [2.74, 7.68, 10.26], [6.78, 0.77, 10.27], [5.37, 3.11, 10.3], [6.69, 5.51, 10.27], [5.4, 7.78, 10.3], [9.4, 0.75, 10.3], [8.02, 3.18, 10.26], [-1.41, 5.48, 10.03], [-2.66, 7.86, 10.26], [1.3, 0.81, 10.3], [-0.11, 3.1, 10.26], [7.4, 7.14, 12.4], [9.53, 4.96, 12.44], [4.89, -1.42, 12.44], [0.86, 2.85, 12.4], [1.69, 5.78, 12.44], [7.84, -0.66, 12.4], [2.86, 0.72, 12.39], [3.74, 3.6, 12.4], [4.56, 6.47, 12.4], [10.74, 0.0, 12.42], [5.75, 1.46, 12.4], [6.61, 4.26, 12.4], [8.69, 2.12, 12.39], [-1.67, 6.66, 13.57], [0.44, 4.54, 13.57], [1.21, 7.43, 13.57], [2.5, 2.39, 13.6], [3.32, 5.26, 13.6], [9.49, -1.17, 13.57], [4.53, 0.26, 13.6], [5.37, 3.11, 13.62], [6.18, 5.95, 13.6], [12.39, -0.49, 13.57], [7.42, 0.98, 13.6], [8.26, 3.8, 13.6], [10.35, 1.68, 13.57], [7.84, 5.48, 14.79], [9.92, 3.34, 14.78], [-0.01, 6.21, 14.8], [11.99, 1.19, 14.8], [2.07, 4.06, 14.78], [2.89, 6.94, 14.78], [3.29, -0.95, 14.78], [4.13, 1.91, 14.79], [4.94, 4.78, 14.79], [11.14, -1.67, 14.8], [6.19, -0.22, 14.79], [7.02, 2.64, 14.79], [9.09, 0.5, 14.8], [9.5, 5.01, 16.03], [11.58, 2.87, 16.03], [1.65, 5.73, 16.03], [2.89, 0.71, 16.04], [3.72, 3.58, 16.05], [4.53, 6.45, 16.04], [4.95, -1.42, 16.03], [5.78, 1.44, 16.05], [6.6, 4.3, 16.05], [12.8, -2.15, 16.03], [7.84, -0.7, 16.03], [8.68, 2.16, 16.04], [10.74, 0.0, 16.03], [8.27, 3.84, 17.29], [10.34, 1.68, 17.27], [0.42, 4.54, 17.28], [12.39, -0.49, 17.27], [2.48, 2.38, 17.29], [3.29, 5.25, 17.29], [9.08, 6.68, 17.28], [4.55, 0.24, 17.29], [5.37, 3.11, 17.32], [6.18, 5.98, 17.29], [6.6, -1.9, 17.28], [7.45, 0.97, 17.29], [9.49, -1.18, 17.27], [-0.0, 6.21, 11.26]], "top_of_the_easiest_route_A": [[-0.01, 6.21, 21.76], [3.95, -0.75, 21.79], [2.63, 1.65, 21.8], [1.39, 3.95, 21.79], [2.73, 6.26, 21.79], [6.63, -0.76, 21.79], [5.28, 1.58, 21.92], [4.09, 3.95, 21.92], [5.47, 6.21, 21.8], [9.43, -0.79, 21.76], [8.0, 1.46, 21.8], [6.73, 3.8, 21.92], [8.09, 6.13, 21.79], [12.08, -0.73, 21.76], [10.71, 1.54, 21.76], [9.42, 3.81, 21.79], [9.93, 3.37, 18.46], [12.0, 1.18, 18.49], [2.04, 4.05, 18.47], [14.06, -0.97, 18.46], [4.16, 1.89, 18.52], [4.92, 4.77, 18.52], [-0.01, 6.21, 18.44], [6.21, -0.24, 18.47], [7.03, 2.67, 18.52], [7.85, 5.52, 18.47], [8.24, -2.38, 18.46], [9.1, 0.5, 18.49], [11.13, -1.67, 18.49], [8.7, 2.19, 19.66], [10.74, 0.0, 19.64], [11.54, 2.84, 19.67], [12.8, -2.11, 19.67], [2.91, 0.68, 19.66], [3.64, 3.53, 19.66], [9.51, 5.06, 19.66], [4.99, -1.45, 19.66], [5.87, 1.4, 19.66], [6.59, 4.39, 19.66], [1.61, 5.72, 19.66], [7.88, -0.72, 19.67], [4.5, 6.45, 19.66], [-3.96, 8.53, 1.42], [0.04, 1.51, 1.42], [-1.32, 3.84, 1.44], [-2.63, 6.22, 1.43], [-1.27, 8.55, 1.44], [2.73, 1.53, 1.41], [1.36, 3.83, 1.42], [0.06, 6.18, 1.47], [1.44, 8.48, 1.42], [5.45, 1.53, 1.4], [4.08, 3.84, 1.39], [2.77, 6.14, 1.42], [4.12, 8.49, 1.4], [8.13, 1.5, 1.4], [6.77, 3.87, 1.4], [5.45, 6.2, 1.4], [-2.58, 7.73, 3.62], [1.44, 0.73, 3.6], [0.08, 3.05, 3.59], [-1.25, 5.39, 3.61], [0.11, 7.72, 3.61], [4.13, 0.74, 3.61], [2.78, 3.06, 3.6], [1.45, 5.38, 3.6], [2.8, 7.69, 3.59], [6.81, 0.72, 3.59], [5.47, 3.06, 3.59], [4.14, 5.38, 3.59], [5.48, 7.71, 3.6], [9.5, 0.71, 3.59], [8.14, 3.05, 3.59], [6.81, 5.39, 3.6], [-1.2, 6.93, 5.78], [2.82, -0.06, 5.8], [1.47, 2.25, 5.78], [0.15, 4.6, 5.74], [1.5, 6.92, 5.77], [5.52, -0.06, 5.79], [4.16, 2.26, 5.79], [2.83, 4.58, 5.78], [4.18, 6.91, 5.79], [8.21, -0.09, 5.75], [6.84, 2.27, 5.76], [5.5, 4.6, 5.78], [6.85, 6.93, 5.8], [10.88, -0.07, 5.8], [9.53, 2.26, 5.75], [8.18, 4.61, 5.76], [0.21, 6.13, 7.92], [4.24, -0.84, 7.98], [2.86, 1.46, 7.98], [1.51, 3.76, 7.93], [2.88, 6.1, 7.97], [6.91, -0.86, 7.96], [5.53, 1.48, 7.99], [4.2, 3.77, 7.99], [5.56, 6.12, 8.02], [9.57, -0.87, 8.0], [8.18, 1.42, 7.87], [6.87, 3.81, 7.91], [8.24, 6.17, 7.97], [12.27, -0.84, 8.01], [10.88, 1.46, 7.98], [9.59, 3.85, 7.85], [1.58, 5.26, 10.13], [0.32, 7.63, 10.19], [4.3, 0.66, 10.28], [2.86, 2.94, 10.25], [4.26, 5.29, 10.29], [2.96, 7.57, 10.28], [6.98, 0.68, 10.28], [5.6, 3.0, 10.31], [7.0, 5.4, 10.2], [5.61, 7.65, 10.34], [9.6, 0.61, 10.29], [8.41, 2.88, 9.86], [-1.06, 5.42, 10.15], [-2.43, 7.73, 10.27], [1.5, 0.68, 10.28], [0.17, 3.03, 10.16], [7.34, 7.19, 12.42], [9.35, 4.96, 12.4], [4.82, -1.38, 12.38], [0.82, 2.89, 12.4], [1.58, 5.83, 12.39], [7.77, -0.66, 12.38], [2.83, 0.76, 12.38], [3.7, 3.64, 12.41], [4.48, 6.51, 12.42], [10.69, 0.04, 12.41], [5.7, 1.45, 12.42], [6.47, 4.33, 12.62], [8.58, 2.19, 12.38], [-1.73, 6.68, 13.55], [0.35, 4.57, 13.52], [1.15, 7.46, 13.56], [2.45, 2.42, 13.59], [3.23, 5.3, 13.57], [9.44, -1.13, 13.58], [4.48, 0.27, 13.6], [5.29, 3.1, 13.66], [6.11, 6.04, 13.64], [12.35, -0.45, 13.58], [7.38, 1.0, 13.6], [8.19, 3.82, 13.72], [10.29, 1.72, 13.55], [7.79, 5.53, 14.83], [9.89, 3.36, 14.79], [-0.07, 6.23, 14.74], [11.96, 1.22, 14.78], [2.01, 4.09, 14.76], [2.83, 6.96, 14.78], [3.26, -0.93, 14.78], [4.08, 1.93, 14.8], [4.88, 4.81, 14.83], [11.1, -1.64, 14.81], [6.16, -0.22, 14.78], [6.97, 2.64, 14.84], [9.05, 0.52, 14.78], [9.48, 5.03, 16.03], [11.55, 2.88, 16.02], [1.61, 5.75, 16.01], [2.86, 0.72, 16.04], [3.67, 3.59, 16.05], [4.49, 6.47, 16.05], [4.93, -1.42, 16.02], [5.75, 1.44, 16.06], [6.56, 4.32, 16.07], [12.78, -2.13, 16.04], [7.82, -0.69, 16.03], [8.66, 2.17, 16.05], [10.71, 0.03, 16.04], [8.25, 3.84, 17.3], [10.33, 1.69, 17.27], [0.4, 4.55, 17.27], [12.38, -0.48, 17.27], [2.46, 2.39, 17.28], [3.27, 5.26, 17.29], [9.08, 6.69, 17.28], [4.54, 0.24, 17.29], [5.35, 3.11, 17.33], [6.16, 5.98, 17.3], [6.59, -1.9, 17.28], [7.44, 0.97, 17.29], [9.48, -1.17, 17.27], [7.6, 3.79, 11.25]]}, "run_times": ["search for forms and paths on the learned potential PET-MAD, 15 runs (108 to 188 atoms): 2 to 575 s each on 8 vCPUs (AMD EPYC, AMD EPYC 9755, Intel Xeon).", "search for forms and paths on the learned potential PET-MAD, 2 runs (108 to 188 atoms): 20 to 2,090 s each on 16 vCPUs (Intel Xeon, Intel Xeon 6975P-C).", "r²SCAN relaxations of forms, paths and saddles in the DFT code, 20 runs (187 to 188 atoms): 345 to 5,472 s each on 16 vCPUs (AMD EPYC, Intel Xeon).", "r²SCAN single point, with a search for lower electronic states, in the DFT code (187 atoms): 2,549 s on 16 vCPUs (Intel Xeon).", "PBEsol stresses of the perfect crystal, for its lattice, in the DFT code (1 atoms): 6 s on 16 vCPUs (AMD EPYC).", "PBEsol single point, with a search for lower electronic states, in the DFT code, 4 runs (108 to 188 atoms): 25 to 70 s each on one H100.", "RPBE stresses of the perfect crystal, for its lattice, in the DFT code (1 atoms): 5 s on 16 vCPUs (AMD EPYC).", "RPBE single point, with a search for lower electronic states, in the DFT code, 5 runs (108 to 188 atoms): 34 to 75 s each on one H100.", "r²SCAN single point, with a search for lower electronic states, in the DFT code, 17 runs (108 to 188 atoms): 38 to 123 s each on one H100.", "r²SCAN single point, with a search for lower electronic states, in the DFT code (187 atoms): 116 s on one H200.", "PBEsol single point, with a search for lower electronic states, in the DFT code, 2 runs (108 to 187 atoms): 21 to 75 s each on one H200.", "r²SCAN relaxations of forms, paths and saddles in the DFT code, 4 runs (108 to 109 atoms): 277 to 418 s each on 8 vCPUs (AMD EPYC, Intel Xeon).", "force constants on the learned potential PET-MAD, from which DFT's optimiser starts (108 atoms): 39 s on 8 vCPUs (AMD EPYC 9755).", "r²SCAN relaxations of forms, paths and saddles in the DFT code (108 atoms): 15 s on one H100.", "PBEsol single point, with a search for lower electronic states, in the DFT code, 2 runs (109 atoms): 154 to 305 s each on 16 vCPUs (AMD EPYC).", "RPBE single point, with a search for lower electronic states, in the DFT code, 2 runs (109 atoms): 165 to 391 s each on 16 vCPUs (AMD EPYC, Intel Xeon).", "RPBE single point, with a search for lower electronic states, in the DFT code (108 atoms): 22 s on one H200."]}